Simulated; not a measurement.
{"reaction": "RuCp2 + SiF(OSiH3)3 → RuCpF + Si(OSiH3)3(cyclo[CHCHCHCHCH])", "site": "SiF(OSiH3)3 stands for a fluoride. The surface is silica.", "what": "Exchange. It breaks Ru–C and Si–F, and makes Ru–F and Si–C.", "abbreviations": {"Cp": "cyclopentadienyl, C5H5"}, "about": "In area-selective deposition, unwanted growth often starts at a few sites or flaws of the surface that should stay bare. This is one first reaction at such a site, of a precursor, a fragment of one, an inhibitor, a co-reactant or a by-product. The second reactant is a small molecule that stands for one site of a surface, and its other groups only cap the bonds that would go on into the solid. It's free in the gas, so it lacks the solid's stiffness, crowding and neighbouring sites, and a cap that bends round and binds can set a value or a trend. Each molecule is taken as a monomer, though some dimerise, as many of Al's do. The entropies and rates are those of two free molecules, so they don't give a chance of sticking to a surface. The reaction was listed by rule, so the same pair may react faster in another way, and its molecules may never have been made. A complex may be held by a cap, and needn't be the lowest. Formulas show which atoms were joined at the start, and no multiple bonds.", "method": {"program": "PySCF 2.15.1, in Gaussian basis sets with density fitting. Elements beyond Kr have scalar-relativistic core potentials, and lighter ones no relativity.", "search": "The learned potential OrbMol-v2 searched each molecule's shapes, conformers and spins. It sought the path from random guesses with the bonds half made, and by drawing the free molecules together, and followed each saddle down on both sides. Isomers of one complex are taken to interconvert freely.", "structures": "The lowest few forms of each molecule and the lowest path's saddles were relaxed in ωB97X-D3(BJ), in def2-TZVP with def2-SVP on C and H. So were that path's intermediates, and the reactants' complex and the deepest one where the potential binds them by over 34 kJ/mol, in one whole spin. That functional also gave the harmonic vibrations (by finite differences), the dipoles, the Mayer bond orders and the Hirshfeld charges, whose free atoms are spherical, spin-restricted Hartree–Fock ones.", "energies": "Single points on those structures in def2-TZVPD, with no counterpoise correction. ωB97M-V is the main method, and each molecule has the spin that is lowest in it. Open shells are unrestricted, and so is a singlet saddle, pair's complex or molecule with a partly filled d shell, where ωB97X-D3(BJ) finds that lower. Those states were tested for stability only in that functional, from which the others start. The d⁰ molecules of Cr, Ru and Os were tested too, unless a doubt says otherwise, but are taken as open shells only where all four functionals prefer that by 8 kJ/mol or more, since exact exchange favours it. Other singlet molecules are restricted and untested. r²SCAN has no exact exchange, and usually puts barriers too low. Spin–orbit coupling is left out, but for the levels of free O, OH and halogen atoms, which are from separate first-order PBE0 runs in our DFT code.", "thermal_terms": "Ideal gases at 1 bar, of rigid rotors with unscaled harmonic vibrations, each in one conformer. The entropy of modes under about 100 cm⁻¹ is damped by Grimme's formula. All the methods share these terms.", "rates": "Transition-state theory from the free reactants over each saddle, with Eckart's tunnelling. That is in series with their meeting, as hard spheres 5 Å across, and with the products' parting, by detailed balance with such a meeting (or for a single product, with its falling apart at kT/h). They're forward rates, in the limit of high pressure, with any complex in a steady state. An error of 10 kJ/mol changes one eightfold at 300 °C. The shared entropies' error can be tenfold too, and isn't in the spread."}, "known_errors": ["Against measurements on small molecules, ωB97M-V missed three of our five marks. Its reaction enthalpies are off by 7 kJ/mol on average (8%) in 27 cases with no transition metal, which passed, and by 20 (24%) in 14 with one, which missed. Its 16 rates of abstraction are off threefold on average, which passed. Its 12 other rates are off twentyfold, and their changes between like cases by 106%, which missed. The worst are its only two of transition metals: Ti(NMe2)4 with NH3 is ten million times too slow, for no known reason, and Fe(CO)4 with H2, which changes spin, 20,000 times too fast. Its 20 activation energies are off by 7 kJ/mol (42%), which missed. In that order CCSD(T), which lacks that Ti case, is off by 6%, 16%, elevenfold, eightfold and 21%. Four more cases have no calculated rate. Nearly all the rates are of silanes and germanes, and none is of Mo, W, Ru, Rh or Ir, nor of an exchange between centres, a silylation, an addition to an oxo or a transfer of O.", "In 47 random cases with a rate, most of them small, a separate search from other random starts gave one over ten times higher in 1 (2%), by 300,000 times, and over ten times lower in 2.", "DFT refines only the potential's lowest saddle for a stage, unless that fails. ", "No site's model was checked against a measurement on a surface. So a small difference between two sites may be chance."], "molecules": {"RuCp2": {"spin": "singlet", "reacting_bonds": ["Ru–C 2.17 Å, order 0.49; summed over that group's 5 donor atoms, 2.44"], "charges_e": ["Ru +0.30"], "dipole_D": 0.0, "symmetry_number": 10}, "SiF(OSiH3)3": {"spin": "singlet", "reacting_bonds": ["Si–F 1.58 Å, order 1.22"], "charges_e": ["Si +0.63"], "dipole_D": 2.32, "symmetry_number": 3}, "RuCpF": {"spin": "singlet", "reacting_bonds": ["Ru–F 1.90 Å, order 0.66"], "charges_e": ["Ru +0.39"], "dipole_D": 4.0, "symmetry_number": 1}, "Si(OSiH3)3(cyclo[CHCHCHCHCH])": {"spin": "singlet", "reacting_bonds": ["Si–C 1.87 Å, order 0.98"], "charges_e": ["Si +0.56"], "dipole_D": 0.71, "symmetry_number": 1}}, "reaction_enthalpy_at_298_K_kJ_mol": {"ωB97M-V": 372.8, "PW6B95-D3(BJ)": 376.6, "PBE0-D3(BJ)": 369.4, "r²SCAN-D4": 363.9, "range": "12.7 kJ/mol, 3% of their mean size", "signs": "agree"}, "of_which_zero_point_kJ_mol": -5.5, "reaction_entropy_at_298_K_J_mol_K": 47.5, "ωB97M-V_reaction_free_energy_at_1_bar_kJ_mol": {"100 °C": 355.2, "200 °C": 350.7, "300 °C": 346.2, "400 °C": 341.7}, "paths": [{"whole_spin": "singlet", "tries": 124, "path": "The lowest found. A lower one may exist.", "stages": [{"saddle_between": "the reactants' complex and an intermediate with both the old and the new bonds, by descents on the potential, whose saddle is like this one", "imaginary_mode_cm-1": "128i", "enthalpy_over_the_free_reactants_at_298_K_kJ_mol": {"ωB97M-V": 227.2, "PW6B95-D3(BJ)": 225.9, "PBE0-D3(BJ)": 224.9, "r²SCAN-D4": 210.6, "range": "16.6 kJ/mol, 7% of their mean size", "signs": "agree"}, "of_which_zero_point_kJ_mol": 1.0, "entropy_at_298_K_J_mol_K": -208.6, "parting": ["Ru–C 2.19 Å, order 0.46; summed over that group's 5 donor atoms, 1.96", "Si–F 1.69 Å, order 0.77"], "forming": ["Ru–F 2.37 Å, order 0.12", "Si–C 2.02 Å, order 0.75"], "charge_on_the_first_reactants_atoms_e": 0.41, "structure_Å": "Ru 0.00 0.00 0.00; C -0.76 -0.53 -1.95; H -0.39 -1.36 -2.54; C -1.83 -0.57 -1.02; H -2.41 -1.45 -0.75; C -1.99 0.75 -0.45; H -2.71 1.02 0.32; C -1.02 1.60 -1.03; H -0.87 2.66 -0.81; C -0.22 0.81 -1.94; H 0.60 1.17 -2.56; C 1.35 -0.73 2.06; H 2.07 -0.99 2.85; C 1.38 0.70 1.68; H 1.14 1.52 2.36; C 1.97 0.87 0.41; H 2.23 1.81 -0.07; C 2.14 -0.44 -0.17; H 2.55 -0.65 -1.16; C 1.66 -1.38 0.75; H 1.66 -2.46 0.60; F -1.21 -0.95 1.81; Si -0.24 -1.41 3.11; O -1.66 -1.96 3.93; Si -3.24 -1.99 3.53; H -3.77 -0.62 3.28; H -3.48 -2.79 2.30; H -4.00 -2.59 4.65; O 0.45 -2.92 3.11; Si -0.15 -4.28 3.82; H -0.30 -4.13 5.29; H 0.85 -5.35 3.56; H -1.44 -4.70 3.23; O 0.11 -0.28 4.29; Si -0.70 -0.06 5.70; H -2.10 0.38 5.49; H 0.02 1.04 6.41; H -0.67 -1.26 6.57"}, {"saddle_between": "an intermediate with both the old and the new bonds and the products' complex, by descents on the potential, whose saddle is like this one", "imaginary_mode_cm-1": "59i", "enthalpy_over_the_free_reactants_at_298_K_kJ_mol": {"ωB97M-V": 231.6, "PW6B95-D3(BJ)": 232.4, "PBE0-D3(BJ)": 228.9, "r²SCAN-D4": 213.3, "range": "19.1 kJ/mol, 8% of their mean size", "signs": "agree"}, "of_which_zero_point_kJ_mol": 3.1, "entropy_at_298_K_J_mol_K": -210.8, "parting": ["Ru–C 2.18 Å, order 0.48; summed over that group's 5 donor atoms, 2.03", "Si–F 1.83 Å, order 0.54"], "forming": ["Ru–F 2.13 Å, order 0.24", "Si–C 1.93 Å, order 0.92"], "charge_on_the_first_reactants_atoms_e": 0.42, "structure_Å": "Ru 0.00 0.00 0.00; C -1.20 0.09 -1.82; H -1.46 -0.77 -2.44; C -1.93 0.60 -0.70; H -2.87 0.20 -0.32; C -1.23 1.74 -0.18; H -1.56 2.35 0.66; C -0.06 1.95 -0.98; H 0.68 2.74 -0.85; C -0.05 0.92 -1.97; H 0.76 0.75 -2.68; C -0.86 -1.06 1.70; H -1.94 -1.16 1.75; C -0.09 0.06 2.18; H -0.49 0.95 2.66; C 1.26 -0.20 1.88; H 2.08 0.48 2.12; C 1.46 -1.65 1.51; H 1.78 -2.24 2.39; C 0.04 -1.98 1.12; H -0.27 -2.93 0.68; F 1.84 -0.77 -0.74; Si 2.78 -2.05 0.17; O 2.81 -3.66 0.66; Si 3.39 -4.95 -0.17; H 3.26 -6.13 0.74; H 2.60 -5.24 -1.39; H 4.83 -4.81 -0.53; O 3.34 -2.47 -1.38; Si 2.96 -1.98 -2.89; H 3.75 -2.81 -3.84; H 3.29 -0.55 -3.15; H 1.52 -2.18 -3.20; O 4.07 -1.20 0.76; Si 5.56 -1.00 0.10; H 6.35 -0.17 1.04; H 5.48 -0.29 -1.21; H 6.25 -2.30 -0.09"}], "lowest_complexes_found": [{"what": "the products' complex", "enthalpy_over_the_free_reactants_at_298_K_kJ_mol": {"ωB97M-V": 205.6, "PW6B95-D3(BJ)": 206.1, "PBE0-D3(BJ)": 205.9, "r²SCAN-D4": 188.8, "range": "17.3 kJ/mol, 9% of their mean size", "signs": "agree"}, "entropy_at_298_K_J_mol_K": -197.8, "parting": ["Ru–C 2.15 Å, order 0.52; summed over that group's 5 donor atoms, 2.29", "Si–F 2.21 Å, order 0.20"], "forming": ["Ru–F 2.07 Å, order 0.33", "Si–C 1.89 Å, order 0.96"], "charge_on_the_first_reactants_atoms_e": 0.44}, {"what": "an intermediate with both the old and the new bonds", "enthalpy_over_the_free_reactants_at_298_K_kJ_mol": {"ωB97M-V": 227.8, "PW6B95-D3(BJ)": 228.7, "PBE0-D3(BJ)": 224.8, "r²SCAN-D4": 209.6, "range": "19.1 kJ/mol, 9% of their mean size", "signs": "agree"}, "entropy_at_298_K_J_mol_K": -194.3, "parting": ["Ru–C 2.16 Å, order 0.50; summed over that group's 5 donor atoms, 2.21", "Si–F 1.84 Å, order 0.61"], "forming": ["Ru–F 2.10 Å, order 0.32", "Si–C 1.91 Å, order 0.91"], "charge_on_the_first_reactants_atoms_e": 0.46}]}], "rates": {"°C": [100, 200, 300, 400], "log10_rate_constant_cm3_per_molecule_and_s": {"ωB97M-V": [-59.4, -48.3, -41.1, -36.1], "PW6B95-D3(BJ)": [-59.9, -48.8, -41.5, -36.4], "PBE0-D3(BJ)": [-58.9, -48.0, -40.8, -35.8], "r²SCAN-D4": [-58.1, -47.3, -40.3, -35.4], "range": [1.8, 1.5, 1.2, 1.0]}, "ωB97M-V_log10_chance_per_collision": [-49.7, -38.7, -31.6, -26.5], "ωB97M-V_limited_at_300_°C_by": "the products' parting, so this is only a ceiling, and the need to line up can make the real rate far lower", "ωB97M-V_tunnelling_factor_at_the_highest_saddle": [1.0, 1.0, 1.0, 1.0]}, "run_times": ["search over shapes, conformers and spins, with the learned potential OrbMol-v2, 3 runs (12 to 21 atoms): 31 to 160 s each on 4 vCPUs (AMD EPYC, Intel Xeon).", "ωB97X-D3(BJ) relaxations and vibrations, and single points in four functionals, in PySCF, 2 runs (12 to 21 atoms): 786 to 1,878 s each on 8 vCPUs (AMD EPYC, Intel Xeon).", "ωB97X-D3(BJ) relaxations and vibrations, and single points in four functionals, in PySCF, 2 runs (17 to 26 atoms): 857 to 2,479 s each on 16 vCPUs (AMD EPYC).", "search over shapes, conformers and spins, with the learned potential OrbMol-v2 (26 atoms): 172 s on 16 vCPUs (AMD EPYC).", "search for a reaction's path, with the learned potential OrbMol-v2 (38 atoms): 3,109 s on 16 vCPUs (AMD EPYC).", "ωB97X-D3(BJ) saddle search and vibrations, and single points in four functionals, in PySCF, 2 runs (38 atoms): 10,659 to 13,429 s each on 32 vCPUs (AMD EPYC, Intel Xeon).", "ωB97X-D3(BJ) relaxation of a complex, its vibrations, and single points in four functionals, in PySCF, 2 runs (38 atoms): 12,974 to 14,802 s each on 32 vCPUs (AMD EPYC)."]}